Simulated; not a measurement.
{"formula": "Ba4YPd3O12", "space_group": "R-3m", "property": "plasma frequency and Fermi velocity", "method": {"name": "r²SCAN", "program": "The DFT code and BoltzTraP2 26.3.1", "known_error": "In our tests on 28 metals, its plasma frequencies missed the measured ones by 13% in the median and were mostly too high, most of all in the magnets Fe and FeSn, at 1.7 and 2.6 times the measured."}, "notes": ["BoltzTraP2 interpolated the bands from 213 irreducible k-points. The sums over the Fermi surface are at 300 K, without spin–orbit coupling. The plasma frequency is Drude's, unscreened. All electrons are taken to have one mean free path λ, which isn't calculated. Correlations that make electrons heavier are left out.", "These are the figures of the magnetic order that is given, and can change much with that order.", "The remaining notes are on the crystal's structure and ground state.", "Without a U, r²SCAN can turn an insulating oxide or halide with moments into a metal.", "r²SCAN can give a metal moments that are too large, or that the real one lacks, and can choose the wrong order."], "caution": "The crystal's structure or ground state is in some doubt; see the notes after the results.", "structure": {"cell": {"a": 5.845, "c": 29.934}, "sites": [["Ba", "6c", 0, 0, 0.1258], ["Ba", "6c", 0, 0, 0.2873], ["Y", "3a", 0, 0, 0], ["Pd", "3b", 0, 0, 0.5], ["Pd", "6c", 0, 0, 0.412], ["O", "18h", 0.1516, 0.8484, 0.4568], ["O", "18h", 0.1592, 0.8408, 0.624]], "relaxed_in": "r²SCAN", "starting_structure": "a guess, made by putting other elements into another crystal's structure, and relaxing or resizing it with learned potentials"}, "values": {"plasma_frequency_eV": 0.65, "rms_fermi_velocity_1e5_m_per_s": 0.79, "resistivity_times_mean_free_path_1e-16_ohm_m2": 103, "lowest_plasma_frequency_eV": 0.57, "highest_plasma_frequency_eV": 0.79, "resistivity_times_mean_free_path_along_best_axis_1e-16_ohm_m2": 77.6, "resistivity_times_mean_free_path_along_worst_axis_1e-16_ohm_m2": 123, "spin_polarisation_of_current_percent": -94}, "ground_state": {"method": "r²SCAN", "program": "dft", "energy_above_hull_meV_per_atom": 6, "magnetic_order": "ferromagnetic"}, "notes_on_the_results": {"notes": ["The plasma frequency is 0.57 eV in the ab plane and 0.79 along c, with a root mean square of 0.65.", "The resistivity times λ is 123 × 10⁻¹⁶ Ω m² in the ab plane and 77.6 along c, with a harmonic mean of 103.", "The mean plasma frequency is 0.11 eV for the majority spin and 0.64 eV for the minority spin, which add in squares. In these sums the two spins have 0.02 and 0.36 states per eV and atom, with root-mean-square velocities of 0.54 and 0.80 × 10⁵ m/s. With one relaxation time, the current's spin polarisation is 94%, in favour of the minority spin.", "The remaining notes are on the crystal's structure and ground state.", "The ground state's Fermi level lies about 0.1 eV below a gap of about 2.0 eV, with 1 hole between them for every 20 atoms. A functional without exact exchange, or a high symmetry, can spread out a carrier that the real crystal traps."]}, "run_times": {"this_property": ["r²SCAN single point with band energies, 5 runs (20 atoms, 338 k-points, spin-polarised): from 18 s (bands at 35 k-points) to 2.3 min (bands at 320 k-points) on 16 vCPUs, summing to 6.4 min.", "BoltzTraP2, band interpolation and Boltzmann transport, 3 runs (20 atoms, 11 bands): from 5 s (35 irreducible k-points) to 7 s (98 irreducible k-points) on 4 vCPUs (Intel Xeon), summing to 17 s.", "Together these used 1.7 vCPU-hours."]}}